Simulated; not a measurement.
{"formula": "AgAt", "space_group": "F-43m", "property": "band gap", "method": {"name": "HSE06, without phonons or spin–orbit coupling, but for the values that name the coupling", "program": "dft", "known_error": "We have no test against measurement on compounds of Po or At, and in our tests on 56 of Tl, Pb or Bi, HSE06 without spin–orbit coupling missed the measured gap by 0.5 eV on average, and was usually too wide."}, "notes": ["The change that spin–orbit coupling makes to the gap is from HSE06 made self-consistent with it.", "The gap with the coupling is the one to compare with measurement.", "In our tests on 16 gaps under 4 eV, HSE06 with the coupling was 0.2 eV narrower than measured on average, and it can be 1 eV narrower in an ionic crystal.", "The remaining notes are on the crystal's structure and ground state.", "Nearly all the compounds of At from which the hull is built are copies of like elements' compounds, so a missing competing phase is likelier than usual.", "Spin–orbit coupling, left out unless a result names it, is strong in At. In our r²SCAN tests it raised four astatides' formation energies by 0.2 eV per At atom, lowered KAtF₄'s by as much, and narrowed the astatides' gaps by up to 0.9 eV.", "The ground state's two gaps alone don't show whether spin–orbit coupling has inverted the bands."], "caution": "Some of these results are doubtful; see the notes after them.", "structure": {"cell": {"a": 6.697}, "sites": [["Ag", "4a", 0, 0, 0], ["At", "4c", 0.25, 0.25, 0.25]], "relaxed_in": "r²SCAN+rVV10", "starting_structure": "a guess, made by putting other elements into another crystal's structure, with its cell estimated from like compounds, by learned potentials and a fit to DFT's volumes"}, "values": {"band_gap_eV": 1.43, "gap_type": "direct", "valence_top_at": "Γ", "conduction_bottom_at": "Γ", "least_direct_gap_eV": 1.43, "band_gap_with_spin_orbit_eV": 0.56, "least_direct_gap_with_spin_orbit_eV": 0.56}, "ground_state": {"method": "r²SCAN+rVV10", "program": "dft", "energy_above_hull_meV_per_atom": 60, "band_gap_eV": 0.82, "band_gap_with_spin_orbit_eV": 0.11, "magnetic_order": "none"}, "notes_on_the_results": {"notes": ["In so narrow a gap the coupling may have inverted the bands, which this calculation doesn't check.", "The remaining notes are on the crystal's structure and ground state.", "The crystal lies 60 meV per atom above another structure of this formula, one built by analogy with a form of AgI, in space group P6_3mc."]}, "run_times": {"this_property": ["HSE06 single point (2 atoms, 6×6×6 k-mesh): 12 s on 16 vCPUs (Intel Xeon).", "HSE06+SOC single point with band energies, 2 runs (2 atoms, 6×6×6 k-mesh): 84 s (bands at 2 k-points) and 89 s (bands at 1 k-point) on 16 vCPUs.", "Together these used 49 vCPU-minutes."]}}